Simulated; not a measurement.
{"film": "amorphous In–Si oxide (In:Si = 14:1)", "defect": "an oxygen vacancy", "series": "Oxygen vacancies in amorphous In–Si oxide (In:Si = 14:1), from site to site", "method": "Plane-wave PAW DFT in our DFT code, at the one k-point (¼, ¼, ¼) and at the film's own fixed lattice. r²SCAN found the structures, with the middle of a smooth cutoff at 330 eV in the searches and then at 540 eV. HSE06, DD-PBE0 and HISS are single points at those structures, at 510 eV. DD-PBE0 has 1/ε∞ = 0.252 of exact exchange, by the film's calculated ε∞, and HISS is a double range-separated hybrid. An even number of electrons was relaxed without spin, and then tested for a lower magnetic state in r²SCAN, but in the hybrids only at saddles with a narrow gap. \"HSE06, relaxed\" is no single point, but has each structure converged again in HSE06. At each charge DFT relaxed starting structures about the site, and for a full shell that stayed there a learned potential proposed more. The lowest form at the site was taken, which needn't be the lowest in the cell. Where hops were searched, it then settled, step by step, into any lower minimum that it reaches with its electrons kept, either over less than 0.2 eV or, if that minimum is no hop away, by a way no higher than its lowest hop. Values are for the settled form unless they say otherwise. A vacancy lies at that O site of the perfect film which is left over when all O are matched to those by the least movement, so it can move while trapped electrons stay on some of the same metals. An ionised one often settles at another site, and its main level then includes that move. Annealing, which wasn't done, would let an ionised one find lower sites and the glass close up further about it, and so raise its levels. Where no other start held two electrons, some moved metals or an O by 1 to 3 Å to make room for them, and how fast such a form arises is unknown. A hop moves an O or H by over 1.5 Å to another site, or changes what an H is bonded to. It keeps any trapped electrons at every minimum and saddle on its way, and in r²SCAN has a barrier back of at least 0.15 eV. Its barrier is r²SCAN's highest saddle over the start, with no zero-point energy or correction for images. Where it has several, those within 0.1 eV of that one were tested too, and some lower ones, as where its prefactor is large. Its rate adds the waiting time over any of them that lengthens the wait by a quarter or more in some method. An untested one may still be the slowest. A rate is along that one way, and counts no time in any minimum but the start. A hop's end may fall further. A single hop may be undone, so these aren't the activation energies of diffusion. Climbing-image nudged elastic bands (NEBs) ran towards the likeliest neighbouring minima. A saddle was sought at each hump, and any that converged was relaxed down both sides, until saddles, or NEBs with no hump, joined the two ends, or a few rounds had run. The lowest hops found are given, with each sort of end in turn. Rates are from harmonic transition-state theory with quantum modes and no thermal expansion, times Skodje and Truhlar's tunnelling factor for a parabolic barrier. A prefactor is one saddle's rate divided by exp(−barrier/kT), so it includes the zero-point energy, which the barrier leaves out. Every method's rate has r²SCAN's prefactor, in which any other mode within 15 cm⁻¹ of zero counts as 15. The modes are the whole cell's, at the lower cutoff. Structures and charges are r²SCAN's. A metal counts as bonded to O and to H within 2.65 and 2.45 Å for In and 2.15 and 1.95 Å for Si. A bond to O is broken or made if it passes that by 0.15 Å on both sides. Coordinates are in Å from the O, the vacant site, the H or the middle of two H.", "film's_making": "The film is modelled by 6 cubic and periodic cells of 152 atoms, with no surface and no hydrogen of their own. They're fully oxidised (In at +3, Si at +4), so no cation dopes them, and they have no carriers. A learned potential cooled each from a melt, at 30 K/ps from 1,900 to 700 K, at no pressure. Its cations began mixed at random, and cells so small can't show whether they would separate. 1 more of this film's cells was dropped for beginning to crystallise. r²SCAN relaxed the cells to zero pressure, though a cube keeps a shear stress, mostly of 1 to 2 GPa, and aged them: it put a vacancy (neutral, and +2) or a proton at each O, or a hydride beside each metal atom, relaxed, undid that and relaxed again, and kept forms that were over 0.04 eV lower with no O–O or metal–metal bond. A wider search can still find lower ones. A sputtered or ALD film isn't made so, and its structure may differ.", "known_errors": "A random sample of defects was repeated, across some tens of amorphous oxides of In or Sn with various other cations. At the same structures, 55 r²SCAN barriers differed in VASP by 0.04 eV (root mean square; 5% of their mean). Against the RPA at the same structures, 227 barriers differed by 14% of their mean in r²SCAN, 8% in HSE06, 7% in DD-PBE0 and 18% in HISS (root mean squares). On average r²SCAN's were 7% lower, and HISS's 7% higher. The following tests are of the same methods in amorphous In–Ga–Zn oxides, and not in this film. At 34 sites r²SCAN's search was repeated with twice the effort and another seed. Of their 50 lowest barriers, 37 stayed within 0.05 eV. The rest moved by a median of 24%, and three several-fold, mostly as the defect began in another form. At the full cutoff and with opposite finite differences, 12 hops' r²SCAN prefactors moved by 0.08 of a decade (root mean square; 20%), but the harmonic approximation itself wasn't tested. Converged again in cells eight times as large, in r²SCAN at the lower cutoff, 61 barriers moved by 0.10 eV (root mean square; 12% of their mean), and most where the defect rearranges the film widely. Nine more had saddles whose filled level lay over r²SCAN's conduction edge or within 0.3 eV of it, and at least four of those ionised. Even with their electrons kept at the defect, the nine fell by 25% on average (17% in HSE06 at those structures), and two by over 75%. ", "lab_check": "Nothing that this method gives for defects in this film has been checked against measurements. Against six measured amorphous oxides with Sn or Mg, HSE06's gaps were on average 31% too narrow, and HISS's and DD-PBE0's 12 and 15% off (root mean squares). What follows is of the same method in oxides of In, Ga and Zn alone. We found no measured barrier or rate that is known to be this defect's, so these values are unchecked. Models of films' anneals and transistors' drift that were built on like calculations have missed their tests against measurements.", "cell": {"atoms": "In56 Si4 O92", "side_Å": 12.58, "film's_density_g/cm³": 6.66}, "site": "cell 6, site 94 (In4), an O that was chosen at random, apart from its cell's others", "charges": [{"charge": "+2", "start": {"vacant_O_site_in_the_perfect_film,_which_isn't_the_chosen_one": {"its_metals_(and_how_many_O_each_has)": "In at 2.11 Å (6 O), In at 2.13 Å (6 O), In at 2.20 Å (6 O), In at 2.31 Å (5 O)", "Bader_charge_e": -1.27, "electron's_potential_energy_over_the_mean_at_O_eV": -0.05}}, "search": "19 relaxations at neighbouring places, 46 NEBs and 58 saddles", "hops": [{"hop": "the vacancy moves", "saddles_on_the_way": 2, "film's_change": {"furthest_move": "O by 2.63 Å", "move_over_0.5_Å": "14 O and 5 In", "bonds_broken": "12 In–O", "bonds_made": "11 In–O"}, "saddle": {"its_unstable_mode_moves_most": "O", "moving_O's_metals": "In at 2.09 Å (6 O), In at 2.29 Å (6 O), In at 2.39 Å (6 O)", "atoms_within_3.5_Å_of_the_moving_O_xyz": "O 0.00 0.00 0.00; In 0.82 -1.93 0.07; In -2.04 -0.11 -1.03; In -0.10 2.17 1.00; O -1.85 1.87 -0.06; O 2.41 -0.79 1.09; In 2.78 0.75 -0.43; O -1.02 0.63 -2.75; O 0.86 -1.80 -2.29; O -0.46 1.22 2.84; O 2.06 2.30 0.98; In 1.47 -0.22 2.93; In -0.80 2.51 -2.02; O -3.13 -1.29 0.27; O -0.74 -3.39 -0.40", "imaginary_wavenumber_cm⁻¹": 57}, "end": {"metals_about_the_emptied_site": "In3"}, "end_over_the_start_eV": {"r²SCAN": 0.9, "HSE06": 0.76, "DD-PBE0": 0.77, "HISS": 0.66, "HSE06, relaxed": 0.76}, "barrier_eV": {"r²SCAN": 1.25, "HSE06": 1.17, "DD-PBE0": 1.18, "HISS": 1.16, "HSE06, relaxed": 1.18}, "barrier's_range_across_methods": {"eV": 0.09, "percent_of_their_mean": 7}, "zero-point_change_eV": 0.04, "rates": {"100 °C": {"prefactor_THz": 2.2, "log10_of_the_rate_per_second": {"r²SCAN": -4.5, "HSE06": -3.5, "DD-PBE0": -3.5, "HISS": -3.3, "HSE06, relaxed": -3.6}, "range_in_decades": 1.2}, "250 °C": {"prefactor_THz": 2.9, "log10_of_the_rate_per_second": {"r²SCAN": 0.5, "HSE06": 1.2, "DD-PBE0": 1.1, "HISS": 1.3, "HSE06, relaxed": 1.1}, "range_in_decades": 0.8}, "400 °C": {"prefactor_THz": 3.2, "log10_of_the_rate_per_second": {"r²SCAN": 3.2, "HSE06": 3.7, "DD-PBE0": 3.7, "HISS": 3.8, "HSE06, relaxed": 3.7}, "range_in_decades": 0.7}}}, {"hop": "the vacancy moves", "saddles_on_the_way": 2, "film's_change": {"furthest_move": "O by 2.57 Å", "move_over_0.5_Å": "8 O, 1 Si and 2 In", "bonds_broken": "9 In–O", "bonds_made": "9 In–O"}, "saddle": {"its_unstable_mode_moves_most": "O", "moving_O's_metals": "Si at 1.62 Å (4 O), In at 2.03 Å (5 O)", "atoms_within_3.5_Å_of_the_moving_O_xyz": "O 0.00 0.00 0.00; Si -1.33 0.79 0.48; In 0.64 -1.90 0.33; O -1.39 2.11 -0.48; O -1.14 1.06 2.09; O -2.68 -0.09 0.20; O 0.54 0.33 -2.72; O 2.24 -1.43 -1.04; In 2.32 0.66 -1.61; O 0.33 -1.44 2.52; O 1.88 2.31 -0.32; In 2.09 1.73 1.68; In -2.38 -2.10 -0.67; O -0.99 -3.13 0.48; In -1.05 1.70 -2.72; O -0.84 -2.49 -2.16", "imaginary_wavenumber_cm⁻¹": 80}, "end": {"metals_about_the_emptied_site": "In2Si"}, "end_over_the_start_eV": {"r²SCAN": 1.11, "HSE06": 0.99, "DD-PBE0": 0.99, "HISS": 0.9, "HSE06, relaxed": 1.02}, "barrier_eV": {"r²SCAN": 1.37, "HSE06": 1.3, "DD-PBE0": 1.31, "HISS": 1.35, "HSE06, relaxed": 1.32}, "barrier's_range_across_methods": {"eV": 0.06, "percent_of_their_mean": 5}, "zero-point_change_eV": 0.03, "rates": {"100 °C": {"prefactor_THz": 0.6, "log10_of_the_rate_per_second": {"r²SCAN": -6.7, "HSE06": -5.8, "DD-PBE0": -5.9, "HISS": -6.4, "HSE06, relaxed": -6.1}, "range_in_decades": 0.9}, "250 °C": {"prefactor_THz": 0.74, "log10_of_the_rate_per_second": {"r²SCAN": -1.3, "HSE06": -0.7, "DD-PBE0": -0.7, "HISS": -1.1, "HSE06, relaxed": -0.9}, "range_in_decades": 0.6}, "400 °C": {"prefactor_THz": 0.82, "log10_of_the_rate_per_second": {"r²SCAN": 1.7, "HSE06": 2.2, "DD-PBE0": 2.1, "HISS": 1.8, "HSE06, relaxed": 2.0}, "range_in_decades": 0.5}}}, {"hop": "the vacancy moves", "saddles_on_the_way": 4, "film's_change": {"furthest_move": "O by 1.89 Å", "move_over_0.5_Å": "15 O and 7 In", "bonds_broken": "15 In–O", "bonds_made": "14 In–O"}, "saddle": {"its_unstable_mode_moves_most": "O", "moving_O's_metals": "In at 2.02 Å (5 O), In at 2.03 Å (5 O)", "atoms_within_3.5_Å_of_the_moving_O_xyz": "O 0.00 0.00 0.00; In -0.43 1.24 -1.53; In -0.63 -0.42 1.88; O 1.12 -1.97 -1.34; In -1.11 -2.26 -0.93; O 1.69 1.24 -1.93; O -1.77 2.38 -0.22; O 1.26 -1.45 2.30; O -1.19 -2.40 1.34; In 2.38 1.87 0.19; O -2.80 -0.96 -1.06; In 2.36 -2.08 0.36; O -2.65 0.43 1.90; O 2.34 1.23 2.14; In -3.38 0.86 0.01; O -1.02 0.29 -3.33", "imaginary_wavenumber_cm⁻¹": 152}, "end": {"metals_about_the_emptied_site": "In3"}, "end_over_the_start_eV": {"r²SCAN": 1.35, "HSE06": 1.24, "DD-PBE0": 1.24, "HISS": 1.18, "HSE06, relaxed": 1.26}, "barrier_eV": {"r²SCAN": 1.55, "HSE06": 1.49, "DD-PBE0": 1.49, "HISS": 1.48, "HSE06, relaxed": 1.51}, "barrier's_range_across_methods": {"eV": 0.07, "percent_of_their_mean": 5}, "zero-point_change_eV": 0.03, "rates": {"100 °C": {"prefactor_THz": 1.5, "log10_of_the_rate_per_second": {"r²SCAN": -8.7, "HSE06": -7.9, "DD-PBE0": -8.0, "HISS": -7.8, "HSE06, relaxed": -8.2}, "range_in_decades": 1.0}, "250 °C": {"prefactor_THz": 1.9, "log10_of_the_rate_per_second": {"r²SCAN": -2.6, "HSE06": -2.1, "DD-PBE0": -2.1, "HISS": -2.0, "HSE06, relaxed": -2.3}, "range_in_decades": 0.7}, "400 °C": {"prefactor_THz": 2.1, "log10_of_the_rate_per_second": {"r²SCAN": 0.7, "HSE06": 1.2, "DD-PBE0": 1.1, "HISS": 1.2, "HSE06, relaxed": 1.0}, "range_in_decades": 0.5}}}]}, {"charge": "0", "start": {"vacant_O_site_in_the_perfect_film": {"its_metals_(and_how_many_O_each_has)": "In at 2.07 Å (5 O), In at 2.08 Å (5 O), In at 2.11 Å (6 O), In at 2.45 Å (6 O)", "Bader_charge_e": -1.28, "electron's_potential_energy_over_the_mean_at_O_eV": -0.15}, "trapped_electrons": {"of_the_highest_filled_level": "In with 5 O has 16% (and gains 0.56 e), In with 5 O has 7% (and gains 0.28 e), In with 5 O has 7% (and gains 0.23 e)", "closest_of_those_metals": "In–In at 3.01 Å, against 3.28 in the perfect film"}}, "search": "13 relaxations at neighbouring places, 7 NEBs and 9 saddles", "ionising": "It can give electrons to the conduction band. In r²SCAN the lowest such way found has its top 0.10 eV over the start. That is only an upper bound, and has no rate, since the band lies well over its true edge at this k-point. That way is lower than any hop that was found at this charge, so in r²SCAN it would probably ionise first.", "hops": [{"hop": "the vacancy moves", "saddles_on_the_way": 1, "film's_change": {"furthest_move": "O by 2.73 Å", "move_over_0.5_Å": "1 O", "bonds_broken": "4 In–O", "bonds_made": "4 In–O"}, "saddle": {"its_unstable_mode_moves_most": "O", "moving_O's_metals": "In at 2.11 Å (5 O), In at 2.27 Å (5 O), In at 2.28 Å (5 O), In at 2.56 Å (5 O)", "atoms_within_3.5_Å_of_the_moving_O_xyz": "O 0.00 0.00 0.00; In 1.42 -0.64 -1.43; In 0.24 -1.44 1.74; In -2.26 -0.27 -0.10; In -0.10 2.34 1.04; O -1.77 -0.43 1.88; O 2.66 -0.90 0.31; O -1.77 -1.99 -1.47; In -0.82 2.36 -1.76; O -2.20 0.70 -2.02; O 2.01 2.28 1.17; O 0.51 -0.66 -3.35", "imaginary_wavenumber_cm⁻¹": 160}, "end": {"trapped_electrons": {"of_the_highest_filled_level": "In with 4 O has 16% (and gains 0.51 e), In with 5 O has 15% (and gains 0.49 e)", "closest_of_those_metals": "In–In at 2.73 Å, against 3.12 in the perfect film"}, "metals_about_the_emptied_site": "In4"}, "end_over_the_start_eV": {"r²SCAN": 0.14, "HSE06": 0.03, "DD-PBE0": 0.02, "HISS": -0.2, "HSE06, relaxed": 0.01}, "barrier_eV": {"r²SCAN": 1.36, "HSE06": 1.45, "DD-PBE0": 1.5, "HISS": 1.73, "HSE06, relaxed": 1.47}, "barrier's_range_across_methods": {"eV": 0.38, "percent_of_their_mean": 25}, "zero-point_change_eV": -0.01, "rates": {"100 °C": {"prefactor_THz": 14.0, "log10_of_the_rate_per_second": {"DD-PBE0": -7.1, "HISS": -10.3}, "range_in_decades": 3.1}, "250 °C": {"prefactor_THz": 14.0, "log10_of_the_rate_per_second": {"DD-PBE0": -1.3, "HISS": -3.6}, "range_in_decades": 2.2}, "400 °C": {"prefactor_THz": 14.0, "log10_of_the_rate_per_second": {"DD-PBE0": 1.9, "HISS": 0.2}, "range_in_decades": 1.7}}, "notes": ["At the saddle, in r²SCAN, HSE06 and relaxed HSE06, the highest filled level lies over the conduction edge or within 0.3 eV of it, so in a larger cell the band may take its electrons.", "At the saddle, the program warns of gap_may_close in HSE06, DD-PBE0 and relaxed HSE06.", "At the end, in r²SCAN, the highest filled level lies over the conduction edge or within 0.3 eV of it, so in a larger cell the band may take its electrons."]}], "notes": ["The search went on past any minimum in which its electrons stayed on the same two metals, or in the same lone pair of a Sn, Sb or Ge, and counted that as its own site.", "At the start, in r²SCAN, the highest filled level lies over the conduction edge or within 0.3 eV of it, so in a larger cell the band may take its electrons."]}], "note_on_the_runs": "A run of rough relaxations has up to four, with the time of all and the steps of the longest.", "run_times": ["rough r²SCAN relaxations of a search, in our DFT code, 11 runs (151 atoms): 171 to 1,014 s each on 4 vCPUs (AMD EPYC, Intel Xeon).", "rough r²SCAN bands, with their saddles and descents, in our DFT code, 53 runs (151 atoms): 177 to 4,036 s each on 4 vCPUs (AMD EPYC, Intel Xeon).", "r²SCAN saddle search and single point, in our DFT code, 5 runs (151 atoms): 169 to 654 s each on 8 vCPUs (AMD EPYC, Intel Xeon).", "single points in HSE06, DD-PBE0, HISS, with the search for lower states, in our DFT code, 7 runs (151 atoms): 36 to 67 s each on one H100.", "HSE06 saddle search and single point, in our DFT code, 4 runs (151 atoms): 28 to 64 s each on one H100.", "r²SCAN relaxation and single point, in our DFT code, 4 runs (151 atoms): 136 to 360 s each on 8 vCPUs (AMD EPYC, Intel Xeon).", "HSE06 relaxation and single point, in our DFT code, 4 runs (151 atoms): 20 to 28 s each on one H100.", "the whole cell's rough r²SCAN force constants, by finite differences, in our DFT code, 6 runs (151 atoms): 130 to 151 s each on one H100.", "single points in HSE06, DD-PBE0, HISS, with the search for lower states, in our DFT code (151 atoms): 3,013 s on 32 vCPUs (Intel Xeon)."]}